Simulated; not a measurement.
{"material": "P-3m1 Ta₂C(0001) on Pnma BaSi₂O₅(100)", "family": "metals on semiconductors and insulators", "design": {"substrate": "BaSi2O5", "film": "Ta2C", "fit": 1}, "method": "One abrupt interface between two stoichiometric slabs in vacuum, at 0 K, with the film strained to the substrate. Indices are on the axes of each space group's standard setting. Each crystal was relaxed beforehand in r²SCAN+rVV10 in VASP. The learned potential PET-MAD ranked its faces and endings, and with D3 chose the arrangement, and but for magnetic metals and some other magnets set the film's thinning and inner displacements and each slab's far face, which DFT holds as they are. r²SCAN+rVV10 in our DFT code (PAW, 480 eV, dipole correction) relaxed up to 6 Å on each side of the interface, and the same atoms of each slab alone, for up to three pairs of endings. The values are those of the pair with the highest work of separation less the cost of its two cuts, which is the potential's less what the bare slabs gain in DFT. Band edges are those of the unstrained bulk crystals in HSE06, plus any spin–orbit shift from r²SCAN in VASP, lined up by the atoms' potentials in each slab's middle, and followed to the interface along any field there.", "check_against_measurements": {"summary": "The barriers were compared with published measurements on 249 pairs, whatever face was measured and with a pair's two barriers related by its measured gap, and were 0.45 eV off for electrons and 0.53 for holes (root mean square), with the largest misses on wide gaps. Their differences between two substrates under one metal beat predicting none, though for electrons only narrowly without the gaps of over 5 eV, but those between two metals on one substrate didn't: they were 0.44 eV off against 0.38, though 70% of those measured at 0.2 eV or more had the right sign. The works were compared with those of 62 pairs, mostly from liquid drops on ceramics or glass and then raised by 28% (the median by which the solid metals' calculated surface energies exceed their liquids' measured surface tensions), and were 0.76 J/m² too high on average, most of all on nitrides, SiC and diamond, and their differences were worse than predicting none (1.04 against 0.54 J/m²). The dipole is unchecked. Where two metals' barriers were calculated to differ by 0.65 eV or more, the measured difference was typically a third of that, so a ranking of metals is the calculation's, and may not hold in real contacts. The 25 electron barriers that were calculated at 0.6 eV or less, with 1.5 eV or more for holes, were 0.5 eV too low on average. About a fifth of the library was added after this comparison: most of its magnets, ordered alloys and semimetals, every crystal of over 24 atoms, and those with Pr, Nd or a noble gas. Eleven electron barriers with those metals, seven of them Cr's, were then 0.77 eV off, or 0.43 without Cr on BN, which was 2.2 eV too low. Three more were stopped unfinished.", "properties": {"electron barrier": {"bar": "missed, with an error in a change of substrate of 0.63 eV, against a bar of 0.40 and 1.31 for predicting no change", "least_change_taken_as_resolved": "0.65 eV"}, "hole barrier": {"bar": "missed, with an error in a change of substrate of 0.80 eV, against a bar of 0.40 and 1.71 for predicting no change", "least_change_taken_as_resolved": "0.8 eV"}}, "failed": {"a barrier's change between two metals on one substrate": "an error of 0.44 eV, against a bar of 0.40 and 0.38 for predicting no change", "work of separation": "an error in a change of 1.04 J/m², against a bar of 0.45 and 0.54 for predicting no change"}}, "known_limit": "Against measurements of liquid metals on crystals with a gap, this method's works of separation did worse than predicting no change. They are those of ideal, clean faces, and can be many times the measured ones, above all on diamond, SiC and nitrides.", "warnings": ["Only those faces of BaSi₂O₅ that have small cells were tried, so it may have one of lower energy.", "Nothing tests how far the two crystals would react in time, or whether this interface could be grown. Other faces, endings or oxygen contents can give very different values."], "substrate": {"formula": "BaSi2O5", "space_group": "Pnma", "lattice_lengths_A": [13.518, 7.658, 4.581], "face": "(100)", "cells_in_the_ending": 1, "outer_planes_before_relaxing": "Ba, O₂ at 0.6 Å, Si₂O at 1.8 Å, O₂ at 2.4 Å", "on_the_relaxed_bare_face": "each element's outermost atom lies at a depth of 0.0 Å for Ba, 0.3 Å for O and 1.6 Å for Si", "hse06_gap_eV": 6.68, "r2scan_rvv10_gap_without_spin_orbit_coupling_eV": 5.45, "spin_orbit_coupling_included": true, "bare_ionisation_energy_eV": 6.08, "bare_electron_affinity_eV": -0.6}, "film": {"formula": "Ta2C", "space_group": "P-3m1", "lattice_lengths_A": [3.103, 3.103, 4.935], "face": "(0001)", "cells_in_the_ending": 1, "outer_planes_before_relaxing": "Ta, C at 1.3 Å, Ta at 2.5 Å", "on_the_relaxed_bare_face": "each element's outermost atom lies at a depth of 0.0 Å for Ta and 1.3 Å for C", "note": "The lattice lengths are the unstrained crystal's, and the bare levels the strained film's.", "bare_work_function_eV": 5.07}, "fit": "9 cells of Ta₂C(0001) on 2 of BaSi₂O₅(100), with [2-1-10] along [01-1], in 70.2 Å² and 177 atoms; the film is strained by −1.6% and −5.0% in the plane and +2.5% along its normal", "values": {"electron_barrier_eV": 4.73, "hole_barrier_eV": 1.95, "work_of_separation_J_per_m2": 0.3, "shortest_distance_across_A": 3.54, "interface_dipole_eV": 0.94}, "standard_errors": {}, "definitions": {"electron_barrier_eV": "The substrate's conduction edge less the Fermi level.", "hole_barrier_eV": "The Fermi level less the substrate's valence edge.", "work_of_separation_J_per_m2": "The energy to part the interface into two relaxed slabs, with the film still strained.", "shortest_distance_across_A": "The shortest distance between an atom of the substrate and one of the film.", "interface_dipole_eV": "How far joining raises the film's levels against the substrate's, from where a common vacuum level puts them."}, "search": ["the learned potential PET-MAD, with D3's dispersion, relaxed 32 placings, and has a work of separation of 0.51 J/m² for this one", "BaSi₂O₅ ends, before relaxing and in one cell of its face, in Ba, O₂ at 0.6 Å, Si₂O at 1.8 Å, O₂ at 2.4 Å", "Ta₂C ends, before relaxing and in one cell of its face, in Ta, C at 1.3 Å, Ta at 2.5 Å"], "other_endings": [], "bonding": "shortest distance across 3.54 Å (Ta–Ba, the film's atom first); contacts within 1.17 times their covalent radii and 0.7 Å of both atoms' shortest: Ta–Ba 7.1 per nm² at 3.54–4.39 Å", "structure": {"cell_A": [[4.581, 7.658, 0.0], [-4.581, 7.658, 0.0], [0.0, 0.0, 48.0]], "symbols": "Ba O O O Si Si O O O O Si Si O O O Ba Ba O O O Si Si O O O O Si Si O O O Ba Ba O O O Si Si O O O O Si Si O O O Ba Ba O O O Si Si O O O O Si Si O O O Ba Ba O O O Si Si O O O O Si Si O O O Ba Ba O O O Si Si O O O O Si Si O O O Ba Ta C Ta Ta C Ta Ta C Ta Ta C Ta Ta C Ta Ta C Ta Ta C Ta Ta C Ta Ta C Ta Ta C Ta Ta C Ta Ta C Ta Ta C Ta Ta C Ta Ta C Ta Ta C Ta Ta C Ta Ta C Ta Ta C Ta Ta C Ta Ta C Ta Ta C Ta Ta C Ta Ta C Ta Ta C Ta Ta C Ta Ta C Ta", "substrate_atoms": 96, "positions_from_the_learned_potential_A": [[-1.32, 9.57, 6.63], [1.18, 3.42, 6.98], [-3.4, 8.07, 6.97], [0.2, 5.74, 7.95], [0.65, 7.28, 8.23], [0.65, 4.21, 8.23], [-0.7, 11.09, 8.76], [-0.7, 8.06, 8.76], [1.59, 4.27, 9.58], [1.59, 7.21, 9.58], [-1.66, 8.02, 10.08], [-1.66, 11.13, 10.08], [-2.1, 9.57, 10.36], [-1.08, 11.76, 11.4], [3.5, 7.38, 11.4], [1.0, 5.74, 11.97], [-1.0, 9.57, 13.15], [1.08, 3.55, 13.72], [-3.5, 7.94, 13.72], [2.15, 5.74, 14.74], [1.67, 7.29, 15.03], [1.67, 4.2, 15.03], [-1.59, 11.03, 15.53], [-1.59, 8.11, 15.53], [0.7, 4.28, 16.35], [0.7, 7.21, 16.35], [-0.62, 8.03, 16.85], [-0.62, 11.11, 16.85], [-0.14, 9.57, 17.14], [-1.21, 11.76, 18.16], [3.37, 7.38, 18.16], [1.29, 5.74, 18.73], [-1.29, 9.57, 19.91], [1.16, 3.53, 20.45], [-3.39, 7.94, 20.47], [0.17, 5.75, 21.49], [0.61, 7.3, 21.78], [0.6, 4.19, 21.78], [-0.71, 11.04, 22.29], [-0.7, 8.1, 22.32], [1.58, 4.24, 23.08], [1.6, 7.24, 23.08], [-1.67, 8.05, 23.65], [-1.67, 11.09, 23.63], [-2.15, 9.57, 23.89], [-1.13, 11.86, 24.9], [3.45, 7.29, 24.91], [0.95, 5.74, 25.19], [3.26, 9.57, 6.63], [1.18, 11.08, 6.98], [1.18, 8.07, 6.97], [0.2, 13.4, 7.95], [-3.93, 7.28, 8.23], [0.65, 11.87, 8.23], [-0.7, 3.43, 8.76], [3.88, 8.06, 8.76], [1.59, 11.93, 9.58], [-2.99, 7.21, 9.58], [2.92, 8.02, 10.08], [-1.66, 3.47, 10.08], [2.48, 9.57, 10.36], [-1.08, 4.11, 11.4], [-1.08, 7.38, 11.4], [1.0, 13.4, 11.97], [-1.0, 1.91, 13.15], [1.08, 11.21, 13.72], [1.08, 7.94, 13.72], [-2.43, 5.74, 14.74], [-2.91, 7.29, 15.03], [1.67, 11.86, 15.03], [-1.59, 3.38, 15.53], [2.99, 8.11, 15.53], [0.7, 11.94, 16.35], [-3.88, 7.21, 16.35], [3.96, 8.03, 16.85], [-0.62, 3.46, 16.85], [-0.14, 1.91, 17.14], [-1.21, 4.11, 18.16], [-1.21, 7.38, 18.16], [-3.29, 5.74, 18.73], [3.29, 9.57, 19.91], [1.18, 11.21, 20.47], [1.16, 7.96, 20.46], [0.16, 13.4, 21.5], [-3.96, 7.3, 21.79], [0.61, 11.85, 21.79], [-0.72, 3.39, 22.31], [3.89, 8.11, 22.31], [1.58, 11.91, 23.11], [-2.99, 7.22, 23.11], [2.92, 8.05, 23.63], [-1.67, 3.44, 23.64], [2.44, 9.57, 23.89], [-1.14, 4.19, 24.93], [-1.14, 7.31, 24.94], [0.93, 13.4, 25.24], [0.74, 11.87, 41.37], [-0.78, 12.72, 40.07], [0.74, 13.56, 38.77], [0.74, 11.83, 36.31], [-0.79, 12.68, 35.02], [0.74, 13.52, 33.73], [0.74, 11.77, 31.29], [-0.78, 12.61, 30.0], [0.74, 13.46, 28.76], [-2.31, 6.77, 41.37], [-3.84, 7.61, 40.07], [-2.31, 8.45, 38.77], [-2.31, 6.73, 36.31], [-3.84, 7.57, 35.02], [-2.31, 8.42, 33.73], [-2.31, 6.68, 31.29], [-3.84, 7.53, 29.99], [-2.32, 8.36, 28.69], [-0.78, 9.32, 41.37], [-2.31, 10.17, 40.07], [-0.79, 11.0, 38.77], [-0.78, 9.28, 36.31], [-2.31, 10.12, 35.02], [-0.79, 10.97, 33.73], [-0.79, 9.23, 31.27], [-2.31, 10.07, 29.98], [-0.78, 10.92, 28.69], [2.27, 9.32, 41.37], [0.74, 10.17, 40.07], [2.27, 11.0, 38.77], [2.27, 9.28, 36.31], [0.74, 10.12, 35.02], [2.27, 10.97, 33.73], [2.27, 9.23, 31.28], [0.74, 10.07, 29.98], [2.26, 10.91, 28.69], [-0.78, 4.22, 41.37], [-2.31, 5.06, 40.07], [-0.79, 5.9, 38.77], [-0.78, 4.17, 36.31], [-2.31, 5.02, 35.02], [-0.79, 5.86, 33.73], [-0.79, 4.12, 31.28], [-2.31, 4.95, 30.0], [-0.79, 5.81, 28.72], [0.74, 6.77, 41.37], [-0.78, 7.61, 40.07], [0.74, 8.45, 38.77], [0.74, 6.73, 36.31], [-0.79, 7.57, 35.02], [0.74, 8.42, 33.73], [0.74, 6.67, 31.28], [-0.79, 7.52, 29.99], [0.74, 8.36, 28.7], [3.8, 6.77, 41.37], [2.27, 7.61, 40.07], [3.8, 8.45, 38.77], [3.8, 6.73, 36.31], [2.27, 7.57, 35.02], [3.79, 8.42, 33.73], [3.79, 6.68, 31.28], [2.26, 7.53, 29.99], [3.79, 8.36, 28.69], [0.74, 1.66, 41.37], [-0.78, 2.51, 40.07], [0.74, 3.35, 38.77], [0.74, 1.62, 36.31], [-0.79, 2.47, 35.02], [0.74, 3.31, 33.73], [0.74, 1.57, 31.28], [-0.79, 2.41, 29.98], [0.74, 3.25, 28.7], [2.27, 4.22, 41.37], [0.74, 5.06, 40.07], [2.27, 5.9, 38.77], [2.27, 4.17, 36.31], [0.74, 5.02, 35.02], [2.27, 5.86, 33.73], [2.27, 4.12, 31.28], [0.74, 4.96, 29.99], [2.27, 5.81, 28.73]], "relaxed_positions_A": [[-1.32, 9.57, 6.63], [1.18, 3.42, 6.98], [-3.4, 8.07, 6.97], [0.2, 5.74, 7.95], [0.65, 7.28, 8.23], [0.65, 4.21, 8.23], [-0.7, 11.09, 8.76], [-0.7, 8.06, 8.76], [1.59, 4.27, 9.58], [1.59, 7.21, 9.58], [-1.66, 8.02, 10.08], [-1.66, 11.13, 10.08], [-2.1, 9.57, 10.36], [-1.08, 11.76, 11.4], [3.5, 7.38, 11.4], [1.0, 5.74, 11.97], [-1.0, 9.57, 13.15], [1.08, 3.55, 13.72], [-3.5, 7.94, 13.72], [2.15, 5.74, 14.74], [1.67, 7.29, 15.03], [1.67, 4.2, 15.03], [-1.59, 11.03, 15.53], [-1.59, 8.11, 15.53], [0.7, 4.28, 16.35], [0.7, 7.21, 16.35], [-0.62, 8.03, 16.85], [-0.62, 11.11, 16.85], [-0.14, 9.57, 17.14], [-1.21, 11.76, 18.16], [3.37, 7.38, 18.16], [1.29, 5.74, 18.73], [-1.29, 9.57, 19.91], [1.17, 3.54, 20.46], [-3.4, 7.93, 20.47], [0.16, 5.74, 21.52], [0.61, 7.3, 21.79], [0.61, 4.19, 21.79], [-0.7, 11.02, 22.31], [-0.71, 8.11, 22.31], [1.59, 4.24, 23.09], [1.6, 7.25, 23.09], [-1.66, 8.04, 23.64], [-1.66, 11.09, 23.64], [-2.15, 9.56, 23.92], [-1.13, 11.85, 24.92], [3.45, 7.29, 24.91], [0.95, 5.75, 25.19], [3.26, 9.57, 6.63], [1.18, 11.08, 6.98], [1.18, 8.07, 6.97], [0.2, 13.4, 7.95], [-3.93, 7.28, 8.23], [0.65, 11.87, 8.23], [-0.7, 3.43, 8.76], [3.88, 8.06, 8.76], [1.59, 11.93, 9.58], [-2.99, 7.21, 9.58], [2.92, 8.02, 10.08], [-1.66, 3.47, 10.08], [2.48, 9.57, 10.36], [-1.08, 4.11, 11.4], [-1.08, 7.38, 11.4], [1.0, 13.4, 11.97], [-1.0, 1.91, 13.15], [1.08, 11.21, 13.72], [1.08, 7.94, 13.72], [-2.43, 5.74, 14.74], [-2.91, 7.29, 15.03], [1.67, 11.86, 15.03], [-1.59, 3.38, 15.53], [2.99, 8.11, 15.53], [0.7, 11.94, 16.35], [-3.88, 7.21, 16.35], [3.96, 8.03, 16.85], [-0.62, 3.46, 16.85], [-0.14, 1.91, 17.14], [-1.21, 4.11, 18.16], [-1.21, 7.38, 18.16], [-3.29, 5.74, 18.73], [3.29, 9.57, 19.91], [1.18, 11.21, 20.47], [1.17, 7.95, 20.46], [0.14, 13.4, 21.53], [-3.97, 7.3, 21.79], [0.61, 11.85, 21.8], [-0.71, 3.38, 22.31], [3.88, 8.13, 22.31], [1.58, 11.92, 23.11], [-2.99, 7.23, 23.1], [2.92, 8.06, 23.64], [-1.66, 3.45, 23.64], [2.43, 9.58, 23.92], [-1.13, 4.21, 24.92], [-1.12, 7.28, 24.92], [0.93, 13.4, 25.23], [0.75, 11.89, 41.36], [-0.78, 12.74, 40.06], [0.74, 13.58, 38.76], [0.74, 11.85, 36.3], [-0.78, 12.7, 35.01], [0.74, 13.54, 33.72], [0.74, 11.76, 31.25], [-0.79, 12.61, 29.99], [0.74, 13.47, 28.77], [-2.31, 6.79, 41.36], [-3.84, 7.63, 40.06], [-2.31, 8.47, 38.76], [-2.31, 6.74, 36.3], [-3.84, 7.59, 35.01], [-2.31, 8.44, 33.72], [-2.31, 6.67, 31.26], [-3.84, 7.52, 29.98], [-2.31, 8.35, 28.7], [-0.78, 9.34, 41.36], [-2.31, 10.18, 40.06], [-0.78, 11.02, 38.76], [-0.78, 9.3, 36.3], [-2.31, 10.14, 35.01], [-0.78, 10.99, 33.72], [-0.79, 9.22, 31.23], [-2.31, 10.06, 29.96], [-0.79, 10.93, 28.68], [2.27, 9.34, 41.36], [0.74, 10.18, 40.06], [2.27, 11.02, 38.76], [2.27, 9.3, 36.3], [0.74, 10.14, 35.01], [2.27, 10.99, 33.72], [2.27, 9.22, 31.23], [0.74, 10.07, 29.96], [2.27, 10.93, 28.7], [-0.78, 4.23, 41.36], [-2.31, 5.08, 40.06], [-0.78, 5.92, 38.76], [-0.78, 4.19, 36.3], [-2.31, 5.04, 35.01], [-0.78, 5.88, 33.72], [-0.79, 4.1, 31.25], [-2.31, 4.95, 29.99], [-0.79, 5.8, 28.73], [0.75, 6.79, 41.36], [-0.78, 7.63, 40.06], [0.74, 8.47, 38.76], [0.74, 6.74, 36.3], [-0.78, 7.59, 35.01], [0.74, 8.44, 33.72], [0.74, 6.67, 31.25], [-0.79, 7.52, 29.97], [0.74, 8.36, 28.71], [3.8, 6.79, 41.36], [2.27, 7.63, 40.06], [3.8, 8.47, 38.76], [3.8, 6.74, 36.3], [2.27, 7.59, 35.01], [3.8, 8.44, 33.72], [3.79, 6.67, 31.26], [2.27, 7.52, 29.98], [3.79, 8.35, 28.69], [0.75, 1.68, 41.36], [-0.78, 2.53, 40.06], [0.74, 3.37, 38.76], [0.74, 1.64, 36.3], [-0.78, 2.48, 35.01], [0.74, 3.33, 33.72], [0.74, 1.56, 31.24], [-0.79, 2.4, 29.96], [0.74, 3.27, 28.71], [2.27, 4.23, 41.36], [0.74, 5.08, 40.06], [2.27, 5.92, 38.76], [2.27, 4.19, 36.3], [0.74, 5.04, 35.01], [2.27, 5.88, 33.72], [2.27, 4.11, 31.25], [0.74, 4.96, 29.99], [2.27, 5.81, 28.74]], "largest_force_eV_per_A": 0.049}, "run_times": ["structure search with the learned potential PET-MAD and D3 (177 atoms): 425 s on 16 vCPUs (AMD EPYC).", "r²SCAN+rVV10 potentials and edges of a bulk crystal in our DFT code (32 atoms): 9 s on 16 vCPUs (AMD EPYC).", "HSE06 band edges of a bulk crystal in our DFT code (32 atoms): 20 s on 60 vCPUs (Intel Xeon).", "r²SCAN+rVV10 relaxation of a slab in our DFT code, 3 runs (81 to 177 atoms): 59 to 282 s each on 16 vCPUs (AMD EPYC).", "r²SCAN+rVV10 single point of a slab in our DFT code, 3 runs (81 to 177 atoms): 54 to 415 s each on 16 vCPUs (AMD EPYC)."]}